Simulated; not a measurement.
{"series": "A film of wurtzite AlN (0001), 8 cation planes thick, at the polar bulk's lattice, between RhAl(110) electrodes, polarised upwards, with one N moved from the film's outermost layer into the electrode", "what_changes": "the defect's depth, from the bottom", "about": "These values are gathered from the members' own records, and the series may have further members that aren't given here. A pair of members is compared in the methods that have both. The methods disagree on it if two put it in opposite orders, each by more than any stated margin, and it's otherwise too close to tell if one is within that margin. Signs are counted likewise. A percentage is null where the mean size is within the margin. Agreement between methods doesn't show that they're right.", "quantities": [{"quantity": "the energy to make the defect, in eV", "methods_and_checks": ["Each is a shorted, periodic stack at 0 K, relaxed in r²SCAN+rVV10 in VASP from one domain, with interfaces that the learned potential PET-MAD proposed. The other methods are single points on that structure. The electrodes are strained onto the film, by amounts and in cells that can differ between members. An alloy is one ordered arrangement. A stack with an electrode of pure Fe, Co or Ni has collinear spin, and any other has no spin, even if it's magnetic. A defect can trade electrons with the electrodes, and a charged one is then a sheet of charge, which can cost more than a dilute one would. These energies have no measured values to be checked against. Faces of nearly the same energy can have very different barriers, and the search can miss a lower one. Between HfO₂, Hf₀.₅Zr₀.₅O₂ and ZrO₂ on one electrode, beyond the usual shift between those films, 30% of the barriers differed by over 0.25 eV (14% of their mean), and the worst by 2.5 eV, which can reverse the change on switching. So such a difference may come from the face that was found, and not from the film or electrode."], "members": [{"member": "at the bottom face", "note": "There is one in 83 Å², and the emptied site is -0.5 Å above the bottom cation plane and the atom is -3.0 Å above the bottom cation plane. It has doubts on a distorted electrode and the k-mesh.", "r²SCAN+rVV10": 2.74, "PBEsol": 2.47, "LDA": 2.37, "RPBE": 2.76}, {"member": "at the top face", "note": "There is one in 83 Å², and the emptied site is 16.7 Å above the bottom cation plane and the atom is 22.0 Å above the bottom cation plane. It has doubts on a distorted electrode and the k-mesh.", "r²SCAN+rVV10": 4.61, "PBEsol": 4.04, "LDA": 3.91, "RPBE": 4.49}], "agreement": {"margin": 0.05, "all methods": {"on_each_member's_sign": {"agree": 2, "disagree": 0}, "on_each_pair's_order": {"agree": 1, "disagree": 0}}, "PBEsol against r²SCAN+rVV10": {"on_each_member's_sign": {"agree": 2, "disagree": 0}, "on_each_pair's_order": {"agree": 1, "disagree": 0}, "mean_difference": -0.42, "mean_absolute_difference_as_percent_of_the_mean_size": 11.4, "mean_absolute_difference_in_changes_between_members_as_percent_of_their_mean_size": 16.0}, "LDA against r²SCAN+rVV10": {"on_each_member's_sign": {"agree": 2, "disagree": 0}, "on_each_pair's_order": {"agree": 1, "disagree": 0}, "mean_difference": -0.535, "mean_absolute_difference_as_percent_of_the_mean_size": 14.6, "mean_absolute_difference_in_changes_between_members_as_percent_of_their_mean_size": 17.6}, "RPBE against r²SCAN+rVV10": {"on_each_member's_sign": {"agree": 2, "disagree": 0}, "on_each_pair's_order": {"agree": 1, "disagree": 0}, "mean_difference": -0.05, "mean_absolute_difference_as_percent_of_the_mean_size": 1.9, "mean_absolute_difference_in_changes_between_members_as_percent_of_their_mean_size": 7.5}}}]}